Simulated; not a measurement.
{"property": "how strain changes a point defect's energies", "host": "rutile GeO2", "formula": "GeO2", "defect": "Al on a site of Ge paired with Sb on a site of Ge", "symbol": "Al_Ge–Sb_Ge", "method": "Plane-wave PAW DFT, in a supercell of 144 sites with one k-point away from Γ, Gaussian smearing of 0.01 eV and no symmetry, at 0 K and without vibrations, dispersion or spin–orbit coupling. Each charge starts from its own lowest site, structure and spin, which a search of many sites, rebonded shapes and random moves had found in r²SCAN and HSE06, without strain and with an older build. HSE06 relaxed the atoms to 0.005 eV/Å without strain, and to 0.01 at each strain of the series. DD-r²SCAN and r²SCAN each moved the atoms again, without strain. Each method has its own lattice and elastic constants, and its cutoff's middle is 510 eV in HSE06, 570 eV in DD-r²SCAN and 570 eV in r²SCAN. DD-r²SCAN is a dielectric-dependent global hybrid on r²SCAN, whose 24.9% of exact exchange is the inverse of r²SCAN's optical permittivity. G₀W₀ gives only the slope of the host's gap, on r²SCAN's orbitals and lattice and among 4×4×4 k-points, and warned that its gap or screening isn't converged. Each relaxed cell was searched for lower electronic states. A strained one starts from the unstrained structure and magnetic order, so another form may come lower under strain. Dipoles come from the stress less the perfect supercell's, averaged over the defect's own symmetry.", "known_error": "Against measurements, and as a share of their mean size, HSE06 missed the volumes of 12 dopants in Si, Ge, GaAs and diamond by 20% on average, the pressure shifts of 16 levels in Si, Ge, GaAs and InP by 19%, and the traceless dipoles of 6 defects in Si and diamond by 26%, with every clear sign right. Most of those levels' shifts are largely the band's own. No other host was checked, and so no oxide or nitride.", "definitions": "Strain and stress are positive in tension. The conventional cell's a lies along x and its b in the plane of x and y, and tensors are listed as xx, yy, zz, yz, xz and xy. The elastic dipole is minus the formation energy's slope in the strain, with the atoms' chemical potentials fixed. The relaxation volume is that energy's slope in the pressure, where 1 Å³ is 6.24 meV/GPa. It's the crystal's change of volume at a fixed number of sites. An atom's listed neighbours are only its nearest, and may leave out bonds that are over about a tenth longer. Under biaxial strain the crystal is a film on the named plane with a free face, and under uniaxial stress a bar along the named direction with free sides, both by linear elasticity. The values hold only for the printed form and its copies under the host's symmetry. Any form on an unlike site or along an unlike bond wasn't strained, though it can lie close in energy and have slopes of the other sign.", "notes": [], "host_crystal": {"space_group": "P4_2/mnm", "a_b_c_Å": {"HSE06": [4.408, 4.408, 2.861], "DD-r²SCAN": [4.369, 4.369, 2.844], "r²SCAN": [4.412, 4.412, 2.87]}, "volume_per_atom_Å3": {"HSE06": 9.27, "DD-r²SCAN": 9.05, "r²SCAN": 9.31}, "bulk_modulus_GPa": {"HSE06": 244, "DD-r²SCAN": 274, "r²SCAN": 241}, "elastic_constants_in_HSE06_GPa": {"C11": 330, "C12": 179, "C13": 183, "C33": 603, "C44": 158, "C66": 261}, "band_gap_eV": {"HSE06": 3.85, "DD-r²SCAN": 5.43, "r²SCAN": 2.5}, "gap_under_pressure_meV_per_GPa": {"HSE06": 52.8, "DD-r²SCAN": 52.1, "r²SCAN": 51.4, "G₀W₀": 64.3}}, "states": [{"charge": 0, "net_spin_μB": 0, "structure_in_HSE06": {"point_group_within_0.1_Å": "mm2", "in_words": "One Sb has 6 O at 1.93 to 1.96 Å, and lies on a site of Ge, which in the perfect crystal has 6 neighbours at a mean 1.89 Å. One Al has 6 O at 1.85 to 1.93 Å, and lies on a site of Ge, which in the perfect crystal has 6 neighbours at a mean 1.89 Å.", "nearest_atoms_Å": ["Al 0.00 0.00 -1.45", "Sb 0.00 0.00 1.45", "O -0.86 0.86 -2.84", "O 0.86 -0.86 -2.84", "O 0.88 -0.88 -0.02", "O -0.88 0.88 -0.02", "O -1.37 -1.37 -1.38", "O 1.37 1.37 -1.38", "O 0.87 -0.87 2.97", "O -1.39 -1.39 1.48", "O -0.87 0.87 2.97", "O 1.39 1.39 1.48"]}, "Bader_charges_and_volumes_in_HSE06": "Sb +3.19 e and 8.3 Å³; Al +2.60 e and 3.1 Å³; the perfect host's Ge +2.64 e and 5.9 Å³; the perfect host's O -1.32 e and 11.0 Å³", "elastic_dipole_eV": {"HSE06": [8.0, 8.0, 11.5, 0.0, 0.0, 1.6], "DD-r²SCAN": [9.1, 9.1, 12.5, 0.0, 0.0, 1.7], "r²SCAN": [8.0, 8.0, 11.4, 0.0, 0.0, 1.7]}, "relaxation_volume_Å3": {"HSE06": 5.6, "DD-r²SCAN": 5.6, "r²SCAN": 5.7}, "slopes_of_the_formation_energy": {"meV_per_%_of_biaxial_strain": {"(0 0 1)": {"HSE06": -90, "DD-r²SCAN": -105, "r²SCAN": -90}}, "meV_per_%_of_strain_under_uniaxial_stress": {"[1 0 0]": {"HSE06": -25, "DD-r²SCAN": -27, "r²SCAN": -24}}}}], "agreement_of_the_methods": "Each of the defect's volumes and slopes has 3 methods. Of the 3 that aren't close to zero, they agree on every sign, and their range is a median 13% of the largest size.", "series_in_HSE06": {"hydrostatic_pressure": {"volume_change_%": [-1.5, 0.0, 1.5], "pressure_GPa": [3.84, 0.0, -3.49], "band_gap_eV": [4.052, 3.854, 3.665], "charge_0": {"change_in_formation_energy_meV": [131, 0, -125], "mean_distance_from_Sb_to_its_6_nearest_O_Å": [1.941, 1.948, 1.956], "mean_distance_from_Al_to_its_6_nearest_O_Å": [1.882, 1.893, 1.904]}}, "biaxial_strain_on_(0 0 1)": {"strain_%": [-2.0, -1.0, 0.0, 1.0, 2.0], "stress_GPa": [-8.97, -4.23, 0.0, 3.73, 6.98], "volume_change_per_unit_strain": 1.39, "band_gap_eV": [4.126, 3.977, 3.854, 3.756, 3.685], "charge_0": {"change_in_formation_energy_meV": [205, 96, 0, -83, -153], "mean_distance_from_Sb_to_its_6_nearest_O_Å": [1.936, 1.942, 1.948, 1.954, 1.96], "mean_distance_from_Al_to_its_6_nearest_O_Å": [1.876, 1.885, 1.893, 1.901, 1.909]}}, "uniaxial_stress_along_[1 0 0]": {"strain_%": [-1.0, 0.0, 1.0], "stress_GPa": [-2.19, 0.0, 2.19], "volume_change_per_unit_strain": 0.38, "band_gap_eV": [3.891, 3.854, 3.829], "charge_0": {"change_in_formation_energy_meV": [24, 0, -25], "mean_distance_from_Sb_to_its_6_nearest_O_Å": [1.947, 1.948, 1.95], "mean_distance_from_Al_to_its_6_nearest_O_Å": [1.891, 1.893, 1.895]}}}, "run_times": ["HSE06 relaxation and search for lower states of the perfect supercell, in the DFT code (144 atoms): 21 s on one H200.", "HSE06 relaxation and search for lower states, in the DFT code (144 atoms): 26 s on one H100.", "HSE06 relaxations and searches for lower states under strain of the perfect supercell, in the DFT code, 2 runs (144 atoms): 35 to 42 s each on one H200.", "HSE06 relaxations and searches for lower states under strain of the perfect supercell, in the DFT code (144 atoms): 75 s on one H100.", "HSE06 relaxations and searches for lower states under strain, in the DFT code (144 atoms): 173 s on one H100.", "DD-r²SCAN relaxation and search for lower states of the perfect supercell, in the DFT code (144 atoms): 28 s on one H200.", "DD-r²SCAN relaxation and search for lower states, in the DFT code (144 atoms): 36 s on one H100.", "r²SCAN relaxation and search for lower states of the perfect supercell, in the DFT code (144 atoms): 155 s on 8 vCPUs (Intel Xeon).", "r²SCAN relaxation and search for lower states, in the DFT code (144 atoms): 139 s on 8 vCPUs (AMD EPYC 9755)."]}